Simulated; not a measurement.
{"formula": "La2NTe", "space_group": "P4/nmm", "property": "plasma frequency and Fermi velocity", "method": {"name": "r²SCAN+rVV10", "program": "The DFT code and BoltzTraP2 26.3.1", "known_error": "In our tests on 28 metals, its plasma frequencies missed the measured ones by 13% in the median and were mostly too high, most of all in the magnets Fe and FeSn, at 1.7 and 2.6 times the measured."}, "notes": ["BoltzTraP2 interpolated the bands from 105 irreducible k-points. The sums over the Fermi surface are at 300 K, without spin–orbit coupling. The plasma frequency is Drude's, unscreened. All electrons are taken to have one mean free path λ, which isn't calculated. Correlations that make electrons heavier are left out."], "structure": {"origin_choice": 2, "cell": {"a": 4.729, "c": 9.417}, "sites": [["La", "2a", 0.75, 0.25, 0], ["La", "2c", 0.25, 0.25, 0.3331], ["N", "2c", 0.25, 0.25, 0.0933], ["Te", "2c", 0.25, 0.25, 0.6986]], "relaxed_in": "r²SCAN+rVV10", "starting_structure": "a guess, made by putting other elements into another crystal's structure, and relaxing or resizing it with learned potentials"}, "values": {"plasma_frequency_eV": 3.61, "rms_fermi_velocity_1e5_m_per_s": 5.41, "resistivity_times_mean_free_path_1e-16_ohm_m2": 21.0, "lowest_plasma_frequency_eV": 1.5, "highest_plasma_frequency_eV": 4.29, "resistivity_times_mean_free_path_along_best_axis_1e-16_ohm_m2": 15.0, "resistivity_times_mean_free_path_along_worst_axis_1e-16_ohm_m2": 105}, "ground_state": {"method": "r²SCAN+rVV10", "program": "dft", "energy_above_hull_meV_per_atom": 0, "magnetic_order": "none"}, "notes_on_the_results": {"notes": ["The plasma frequency is 4.29 eV in the ab plane and 1.50 along c, with a root mean square of 3.61. On their own k-mesh, these sums have 0.45 states per eV and atom at the Fermi level.", "The resistivity times λ is 15.0 × 10⁻¹⁶ Ω m² in the ab plane and 105 along c, with a harmonic mean of 21.0."]}, "run_times": {"this_property": ["r²SCAN+rVV10 single point with band energies (8 atoms, 216 k-points, bands at 50 k-points): 20 s on 4 vCPUs (AMD EPYC).", "r²SCAN+rVV10 single point with band energies, 2 runs (8 atoms, 216 k-points): 8 s (bands at 105 k-points) and 14 s (bands at 320 k-points) on 16 vCPUs (AMD EPYC).", "BoltzTraP2, band interpolation and Boltzmann transport, 2 runs (8 atoms, 3 bands): 2 s (105 irreducible k-points) and 3 s (50 irreducible k-points) on 4 vCPUs (AMD EPYC).", "Together these used 7.5 vCPU-minutes."]}}